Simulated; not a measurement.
{"formula": "MgSnTeO6", "space_group": "P-31c", "property": "orbital make-up of the electronic states", "method": {"name": "r²SCAN, with Löwdin's projections of the states", "program": "our DFT code", "known_error": "In our tests on 61 crystals, our DFT code and VASP agreed within 0.05 eV on a centre and 1 point on a share nine times in ten, but another choice of orbitals often changes a share by 10 to 60% of itself, and typically moves a centre by 0.1 eV, or by 0.3 for an early metal's d and 0.7 for a metal's p."}, "notes": ["Our DFT code projects the states on free atoms' orbitals, made orthogonal by Löwdin's method, and our own script averages over energy, so counts and shares are approximate.", "A shell's centre is the mean energy of the middle 80% of its filled states, over all its element's atoms, and its marks are the means around their 10% and 90% points. Its count includes its share of the bonds, so a formally empty shell has one too.", "What a shell has below the lowest energy that is counted, as in the 2s bands of N, O and F, is left out, so its count can be short.", "Energies are from the valence-band top, and states are counted down to −12 eV, or −17 for Sn 5s and Te 5s. A shell may have gaps between its marks, so its centre is a mean and needn't be a level. Weight in a distant band can pull a mark far out, and the centre too.", "The shares of the highest filled and the lowest empty state are means over any states that are degenerate with them. Those within 0.3 eV can differ, since a flatter band nearby can outweigh that state.", "These states are calculated without spin–orbit coupling, which would split Sn 5p and Te 5p.", "The remaining notes are on the crystal's structure and ground state.", "The gap in r²SCAN is typically 20 to 30% too narrow, by our tests."], "caution": "Some of these results are doubtful; see the notes after them.", "structure": {"cell": {"a": 5.198, "c": 9.012}, "sites": [["Mg", "2b", 0, 0, 0], ["Sn", "2c", "1/3", "2/3", 0.25], ["Te", "2d", "2/3", "1/3", 0.25], ["O", "12i", -0.0195, 0.3405, 0.1319]], "relaxed_in": "r²SCAN", "starting_structure": "a guess, made by putting other elements into a known structure and scaling its cell"}, "values": {"filled_shells": {"Sn 5s": {"electrons_per_atom": 0.6, "centre_eV": -6.24, "lower_mark_eV": -8.5, "upper_mark_eV": -5.4}, "Sn 5p": {"electrons_per_atom": 0.9, "centre_eV": -3.8, "lower_mark_eV": -5.6, "upper_mark_eV": -2.1}, "Te 5s": {"electrons_per_atom": 0.7, "centre_eV": -9.28, "lower_mark_eV": -9.6, "upper_mark_eV": -8.7}, "Te 5p": {"electrons_per_atom": 1.2, "centre_eV": -5.15, "lower_mark_eV": -5.7, "upper_mark_eV": -3.6}, "O 2p": {"electrons_per_atom": 5.1, "centre_eV": -2.33, "lower_mark_eV": -5.6, "upper_mark_eV": -0.4}}, "shares_within_0.3_eV_of_the_valence_band_top_percent": {"O 2p": 98, "the rest": 1}, "shares_within_0.3_eV_of_the_conduction_band_bottom_percent": {"O 2p": 26, "Te 5s": 19, "Sn 5s": 16, "the rest": 40}, "shares_of_the_highest_filled_state_percent": {"O 2p": 99, "the rest": 1}, "shares_of_the_lowest_empty_state_percent": {"O 2p": 22, "Te 5s": 18, "Sn 5s": 16, "the rest": 43}}, "ground_state": {"method": "r²SCAN", "program": "our DFT code", "energy_above_hull_meV_per_atom": 67, "magnetic_order": "none"}, "notes_on_the_results": {"notes": ["The rest of the states lies in shells that aren't named, such as most elements' outer s, or in no orbital, as between the atoms. At the conduction-band bottom it is so large that the named shells are a poor description. Most metals' empty p shells aren't projected on, so their neighbours' counts and shares take in part of that weight.", "The remaining notes are on the crystal's structure and ground state.", "The crystal lies 67 meV per atom above another structure of this formula, one built by analogy with a form of MnSnTeO₆, in space group P321."]}, "run_times": {"this_property": ["Our DFT code, r²SCAN single point with density of states (18 atoms, 108 k-points, 864-point k-mesh for the density of states): 21 s on 16 vCPUs (Intel Xeon)."]}}